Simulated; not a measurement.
{"material": "Fm-3m NdSb(100) on Pmc2₁ AlInN₂(010) [wurtzite (10-10)]", "family": "metals on semiconductors and insulators", "design": {"substrate": "AlInN2", "film": "NdSb", "fit": 1}, "method": "One abrupt interface between two stoichiometric slabs in vacuum, at 0 K, with the film strained to the substrate. Indices are on the axes of each space group's standard setting. Each crystal was relaxed beforehand in r²SCAN+rVV10 in VASP. The learned potential PET-MAD ranked its faces and endings, and with D3 chose the arrangement, and but for magnetic metals and some other magnets set the film's thinning and inner displacements and each slab's far face, which DFT holds as they are. r²SCAN+rVV10 in our DFT code (PAW, 480 eV, dipole correction) relaxed up to 6 Å on each side of the interface, and the same atoms of each slab alone, for up to three pairs of endings. The values are those of the pair with the highest work of separation less the cost of its two cuts, which is the potential's less what the bare slabs gain in DFT. Band edges are those of the unstrained bulk crystals in HSE06, plus any spin–orbit shift from r²SCAN in VASP, lined up by the atoms' potentials in each slab's middle, and followed to the interface along any field there.", "check_against_measurements": {"summary": "The barriers were compared with published measurements on 249 pairs, whatever face was measured and with a pair's two barriers related by its measured gap, and were 0.45 eV off for electrons and 0.53 for holes (root mean square), with the largest misses on wide gaps. Their differences between two substrates under one metal beat predicting none, though for electrons only narrowly without the gaps of over 5 eV, but those between two metals on one substrate didn't: they were 0.44 eV off against 0.38, though 70% of those measured at 0.2 eV or more had the right sign. The works were compared with those of 62 pairs, mostly from liquid drops on ceramics or glass and then raised by 28% (the median by which the solid metals' calculated surface energies exceed their liquids' measured surface tensions), and were 0.76 J/m² too high on average, most of all on nitrides, SiC and diamond, and their differences were worse than predicting none (1.04 against 0.54 J/m²). The dipole is unchecked. Where two metals' barriers were calculated to differ by 0.65 eV or more, the measured difference was typically a third of that, so a ranking of metals is the calculation's, and may not hold in real contacts. The 25 electron barriers that were calculated at 0.6 eV or less, with 1.5 eV or more for holes, were 0.5 eV too low on average. About a fifth of the library was added after this comparison: most of its magnets, ordered alloys and semimetals, every crystal of over 24 atoms, and those with Pr, Nd or a noble gas. Eleven electron barriers with those metals, seven of them Cr's, were then 0.77 eV off, or 0.43 without Cr on BN, which was 2.2 eV too low. Three more were stopped unfinished.", "properties": {"electron barrier": {"bar": "missed, with an error in a change of substrate of 0.63 eV, against a bar of 0.40 and 1.31 for predicting no change", "least_change_taken_as_resolved": "0.65 eV"}, "hole barrier": {"bar": "missed, with an error in a change of substrate of 0.80 eV, against a bar of 0.40 and 1.71 for predicting no change", "least_change_taken_as_resolved": "0.8 eV"}}, "failed": {"a barrier's change between two metals on one substrate": "an error of 0.44 eV, against a bar of 0.40 and 0.38 for predicting no change", "work of separation": "an error in a change of 1.04 J/m², against a bar of 0.45 and 0.54 for predicting no change"}}, "known_limit": "Against measurements of liquid metals on crystals with a gap, this method's works of separation did worse than predicting no change. They are those of ideal, clean faces, and can be many times the measured ones, above all on diamond, SiC and nitrides.", "warnings": ["Under this face, AlInN₂'s ordered cell has planes with unlike shares of In and Al, where a random alloy's are alike. So its bare levels and the values belong to this ordering and ending, and needn't be the alloy's.", "The 4f electrons of Nd are held in the core, as for a trivalent atom, by pslibrary's PAW files with an added f projector that was set by agreement with VASP.", "AlInN₂ is a small ordered cell, which stands for a crystal whose mixed atoms are usually disordered. Its gap and band edges may differ from a random one's by a few tenths of an eV.", "Nothing tests how far the two crystals would react in time, or whether this interface could be grown. Other faces, endings or oxygen contents can give very different values."], "caution": "Some of these results are doubtful; see the notes after them.", "substrate": {"formula": "AlInN2", "space_group": "Pmc2_1", "lattice_lengths_A": [3.288, 5.762, 5.368], "face": "(010)", "cells_in_the_ending": 1, "outer_planes_before_relaxing": "InN, AlN at 1.0 Å, AlN at 2.7 Å", "on_the_relaxed_bare_face": "each element's outermost atom lies at a depth of 0.0 Å for N, 0.1 Å for In and 0.8 Å for Al", "hse06_gap_eV": 2.51, "r2scan_rvv10_gap_without_spin_orbit_coupling_eV": 1.75, "spin_orbit_coupling_included": true, "bare_ionisation_energy_eV": 6.04, "bare_electron_affinity_eV": 3.53}, "film": {"formula": "NdSb", "space_group": "Fm-3m", "lattice_lengths_A": [6.386, 6.386, 6.386], "face": "(100)", "cells_in_the_ending": 1, "outer_planes_before_relaxing": "NdSb, NdSb at 3.2 Å", "on_the_relaxed_bare_face": "each element's outermost atom lies at a depth of 0.0 Å for Sb and 0.2 Å for Nd", "note": "The lattice lengths are the unstrained crystal's, and the bare levels the strained film's.", "bare_work_function_eV": 3.99}, "fit": "5 cells of NdSb(100) on 6 of AlInN₂(010), with [001] along [100], in 105.9 Å² and 232 atoms; the film is strained by +3.0% and +0.9% in the plane and −0.2% along its normal", "values": {"electron_barrier_eV": 0.67, "hole_barrier_eV": 1.85, "work_of_separation_J_per_m2": 1.29, "shortest_distance_across_A": 2.17, "interface_dipole_eV": -0.21}, "standard_errors": {}, "definitions": {"electron_barrier_eV": "The substrate's conduction edge less the Fermi level.", "hole_barrier_eV": "The Fermi level less the substrate's valence edge.", "work_of_separation_J_per_m2": "The energy to part the interface into two relaxed slabs, with the film still strained.", "shortest_distance_across_A": "The shortest distance between an atom of the substrate and one of the film.", "interface_dipole_eV": "How far joining raises the film's levels against the substrate's, from where a common vacuum level puts them."}, "search": ["the learned potential PET-MAD, with D3's dispersion, relaxed 32 placings, and has a work of separation of 1.33 J/m² for this one", "AlInN₂ ends, before relaxing and in one cell of its face, in InN, AlN at 1.0 Å, AlN at 2.7 Å", "NdSb ends, before relaxing and in one cell of its face, in NdSb, NdSb at 3.2 Å", "AlInN₂'s indices are on its ordered cell's axes, and its (010) is the (10-10) face of its parent wurtzite", "the potential has no spin, and was given La in place of Nd"], "other_endings": [], "bonding": "shortest distance across 2.17 Å (Sb–N, the film's atom first); contacts within 1.17 times their covalent radii and 0.7 Å of both atoms' shortest: Sb–N 1.9 per nm² at 2.17–2.19 Å, Nd–N 3.8 per nm² at 2.41–3.17 Å, Sb–In 2.8 per nm² at 2.84–2.89 Å, Nd–In 2.8 per nm² at 3.05–3.11 Å", "structure": {"cell_A": [[-6.576, 0.0, 0.0], [-3.288, -16.105, 0.0], [0.0, 0.0, 48.0]], "symbols": "In N Al N N Al N In In N Al N N Al N In In N Al N N Al N In In N Al N N Al N In In N Al N N Al N In In N Al N N Al N In In N Al N N Al N In In N Al N N Al N In In N Al N N Al N In In N Al N N Al N In In N Al N N Al N In In N Al N N Al N In In N Al N N Al N In In N Al N N Al N In In N Al N N Al N In In N Al N N Al N In In N Al N N Al N In In N Al N N Al N In In N Al N N Al N In In N Al N N Al N In In N Al N N Al N In In N Al N N Al N In In N Al N N Al N In In N Al N N Al N In Nd Sb Nd Sb Nd Sb Nd Sb Nd Sb Nd Sb Nd Sb Nd Sb Nd Sb Nd Sb Nd Sb Nd Sb Nd Sb Nd Sb Nd Sb Nd Sb Nd Sb Nd Sb Nd Sb Nd Sb", "substrate_atoms": 192, "positions_from_the_learned_potential_A": [[-6.58, -5.57, 7.42], [-6.58, -7.6, 7.26], [-4.93, -8.08, 8.04], [-4.93, -9.95, 8.28], [-4.93, -7.26, 9.81], [-4.93, -5.39, 10.02], [-6.58, -10.23, 10.84], [-6.58, -8.04, 10.9], [-6.58, -5.37, 12.93], [-6.58, -7.55, 13.01], [-4.93, -8.06, 13.88], [-4.93, -9.94, 14.03], [-4.93, -7.26, 15.57], [-4.93, -5.38, 15.73], [-6.58, -10.24, 16.59], [-6.58, -8.06, 16.67], [-6.58, -5.37, 18.7], [-6.58, -7.55, 18.78], [-4.93, -8.06, 19.64], [-4.93, -9.94, 19.79], [-4.93, -7.26, 21.34], [-4.93, -5.38, 21.49], [-6.58, -10.24, 22.35], [-6.58, -8.06, 22.43], [-6.57, -5.36, 24.45], [-6.57, -7.55, 24.55], [-4.9, -8.07, 25.35], [-4.94, -9.94, 25.58], [-4.82, -7.25, 27.04], [-4.86, -5.37, 27.24], [-6.58, -10.07, 28.26], [-6.58, -7.93, 27.92], [-6.58, -0.2, 7.42], [-6.58, -2.23, 7.26], [-4.93, -2.71, 8.04], [-4.93, -4.59, 8.28], [-4.93, -1.89, 9.81], [-4.93, -0.02, 10.02], [-6.58, -4.86, 10.84], [-6.58, -2.67, 10.9], [-6.58, -0.0, 12.93], [-6.58, -2.19, 13.01], [-4.93, -2.7, 13.88], [-4.93, -4.57, 14.03], [-4.93, -1.89, 15.57], [-4.93, -0.01, 15.73], [-6.58, -4.87, 16.59], [-6.58, -2.69, 16.67], [-6.58, -0.0, 18.7], [-6.58, -2.19, 18.78], [-4.93, -2.7, 19.64], [-4.93, -4.57, 19.79], [-4.93, -1.89, 21.34], [-4.93, -0.01, 21.49], [-6.58, -4.87, 22.35], [-6.58, -2.69, 22.43], [-9.86, -16.1, 24.45], [-6.57, -2.18, 24.54], [-4.92, -2.7, 25.38], [-4.92, -4.58, 25.55], [-4.88, -1.88, 27.07], [-4.87, -0.01, 27.24], [-6.57, -4.9, 28.08], [-6.57, -2.55, 28.21], [-3.29, -5.57, 7.42], [-3.29, -7.6, 7.26], [-8.22, -8.08, 8.04], [-8.22, -9.95, 8.28], [-1.65, -7.26, 9.81], [-1.64, -5.39, 10.02], [-3.29, -10.23, 10.84], [-3.29, -8.04, 10.9], [-3.29, -5.37, 12.93], [-3.29, -7.55, 13.01], [-8.22, -8.06, 13.88], [-8.22, -9.94, 14.03], [-1.64, -7.26, 15.57], [-1.64, -5.38, 15.73], [-3.29, -10.24, 16.59], [-3.29, -8.06, 16.67], [-3.29, -5.37, 18.7], [-3.29, -7.55, 18.78], [-8.22, -8.06, 19.64], [-8.22, -9.94, 19.79], [-1.64, -7.26, 21.34], [-1.64, -5.38, 21.49], [-3.29, -10.24, 22.35], [-3.29, -8.06, 22.43], [-3.28, -5.37, 24.43], [-3.28, -7.55, 24.5], [-1.67, -8.07, 25.35], [-8.22, -9.94, 25.58], [-1.75, -7.25, 27.04], [-1.69, -5.37, 27.24], [-3.29, -10.43, 28.17], [-3.29, -8.27, 28.18], [-3.29, -0.2, 7.42], [-3.29, -2.23, 7.26], [-1.64, -2.71, 8.04], [-1.65, -4.59, 8.28], [-1.65, -1.89, 9.81], [-1.64, -0.02, 10.02], [-3.29, -4.86, 10.84], [-3.29, -2.67, 10.9], [-3.29, -0.0, 12.93], [-3.29, -2.19, 13.01], [-1.64, -2.7, 13.88], [-1.64, -4.57, 14.03], [-1.64, -1.89, 15.57], [-1.64, -0.01, 15.73], [-3.29, -4.87, 16.59], [-3.29, -2.69, 16.67], [-3.29, -0.0, 18.7], [-3.29, -2.19, 18.78], [-1.64, -2.7, 19.64], [-1.64, -4.57, 19.79], [-1.64, -1.89, 21.34], [-1.64, -0.01, 21.49], [-3.29, -4.87, 22.35], [-3.29, -2.69, 22.43], [-3.29, -0.01, 24.43], [-3.28, -2.18, 24.52], [-1.65, -2.7, 25.38], [-1.65, -4.57, 25.55], [-1.69, -1.88, 27.07], [-1.69, -0.01, 27.24], [-3.28, -4.9, 28.21], [-3.28, -2.72, 28.21], [-6.58, -10.94, 7.42], [-6.58, -12.97, 7.26], [-4.93, -13.44, 8.04], [-4.93, -15.32, 8.28], [-4.93, -12.63, 9.81], [-4.93, -10.76, 10.02], [-6.58, -15.6, 10.84], [-6.58, -13.41, 10.9], [-6.58, -10.74, 12.93], [-6.58, -12.92, 13.01], [-4.93, -13.43, 13.88], [-4.93, -15.31, 14.03], [-4.93, -12.62, 15.57], [-4.93, -10.75, 15.73], [-6.58, -15.61, 16.59], [-6.58, -13.42, 16.67], [-6.58, -10.74, 18.7], [-6.58, -12.92, 18.78], [-4.93, -13.43, 19.64], [-4.93, -15.31, 19.79], [-4.93, -12.62, 21.34], [-4.93, -10.75, 21.49], [-6.58, -15.61, 22.35], [-6.58, -13.42, 22.43], [-6.58, -10.72, 24.45], [-6.58, -12.9, 24.51], [-4.95, -13.43, 25.35], [-4.94, -15.31, 25.54], [-4.99, -12.6, 27.05], [-4.94, -10.72, 27.31], [-6.57, -15.57, 28.22], [-6.58, -13.37, 28.2], [-3.29, -10.94, 7.42], [-3.29, -12.97, 7.26], [-8.22, -13.44, 8.04], [-8.22, -15.32, 8.28], [-8.22, -12.63, 9.81], [-8.22, -10.76, 10.02], [-3.29, -15.6, 10.84], [-3.29, -13.41, 10.9], [-3.29, -10.74, 12.93], [-3.29, -12.92, 13.01], [-8.22, -13.43, 13.88], [-8.22, -15.31, 14.03], [-8.22, -12.62, 15.57], [-8.22, -10.75, 15.73], [-3.29, -15.61, 16.59], [-3.29, -13.42, 16.67], [-3.29, -10.74, 18.7], [-3.29, -12.92, 18.78], [-8.22, -13.43, 19.64], [-8.22, -15.31, 19.79], [-8.22, -12.62, 21.34], [-8.22, -10.75, 21.49], [-3.29, -15.61, 22.35], [-3.29, -13.42, 22.43], [-3.29, -10.74, 24.47], [-3.29, -12.92, 24.54], [-8.19, -13.43, 25.36], [-8.2, -15.3, 25.54], [-8.16, -12.6, 27.06], [-8.21, -10.72, 27.31], [-3.28, -15.61, 28.0], [-3.3, -13.42, 28.01], [-3.23, -15.41, 40.58], [-6.52, -15.42, 40.74], [-6.52, -15.42, 37.44], [-3.24, -15.42, 37.42], [-3.23, -15.37, 34.23], [-6.52, -15.43, 34.14], [-6.53, -15.55, 30.63], [-3.24, -15.55, 30.2], [-3.23, -2.53, 40.58], [-6.52, -2.53, 40.74], [-6.52, -2.54, 37.44], [-3.24, -2.54, 37.42], [-3.23, -2.54, 34.27], [-6.52, -2.52, 34.33], [-6.51, -2.67, 31.3], [-3.23, -2.52, 31.08], [-3.23, -8.97, 40.58], [-6.52, -8.97, 40.74], [-6.52, -8.98, 37.44], [-3.24, -8.98, 37.42], [-3.22, -8.93, 34.18], [-6.51, -8.99, 34.08], [-6.47, -9.3, 30.69], [-3.19, -8.69, 31.02], [-6.52, -5.75, 40.58], [-3.23, -5.75, 40.74], [-3.23, -5.76, 37.44], [-6.52, -5.76, 37.42], [-6.52, -5.81, 34.24], [-3.24, -5.72, 34.11], [-3.25, -5.59, 30.52], [-6.54, -5.8, 30.08], [-6.52, -12.19, 40.58], [-3.23, -12.19, 40.74], [-3.23, -12.2, 37.44], [-6.52, -12.2, 37.42], [-6.5, -12.23, 34.16], [-3.22, -12.18, 34.07], [-3.18, -11.88, 30.82], [-6.46, -12.42, 30.92]], "relaxed_positions_A": [[-6.58, -5.57, 7.42], [-6.58, -7.6, 7.26], [-4.93, -8.08, 8.04], [-4.93, -9.95, 8.28], [-4.93, -7.26, 9.81], [-4.93, -5.39, 10.02], [-6.58, -10.23, 10.84], [-6.58, -8.04, 10.9], [-6.58, -5.37, 12.93], [-6.58, -7.55, 13.01], [-4.93, -8.06, 13.88], [-4.93, -9.94, 14.03], [-4.93, -7.26, 15.57], [-4.93, -5.38, 15.73], [-6.58, -10.24, 16.59], [-6.58, -8.06, 16.67], [-6.58, -5.37, 18.7], [-6.58, -7.55, 18.78], [-4.93, -8.06, 19.64], [-4.93, -9.94, 19.79], [-4.93, -7.26, 21.34], [-4.93, -5.38, 21.49], [-6.58, -10.24, 22.35], [-6.58, -8.06, 22.43], [-6.57, -5.35, 24.47], [-6.57, -7.54, 24.54], [-4.91, -8.07, 25.34], [-4.94, -9.93, 25.57], [-4.83, -7.24, 27.03], [-4.87, -5.37, 27.25], [-6.57, -10.05, 28.27], [-6.58, -7.92, 27.92], [-6.58, -0.2, 7.42], [-6.58, -2.23, 7.26], [-4.93, -2.71, 8.04], [-4.93, -4.59, 8.28], [-4.93, -1.89, 9.81], [-4.93, -0.02, 10.02], [-6.58, -4.86, 10.84], [-6.58, -2.67, 10.9], [-6.58, -0.0, 12.93], [-6.58, -2.19, 13.01], [-4.93, -2.7, 13.88], [-4.93, -4.57, 14.03], [-4.93, -1.89, 15.57], [-4.93, -0.01, 15.73], [-6.58, -4.87, 16.59], [-6.58, -2.69, 16.67], [-6.58, -0.0, 18.7], [-6.58, -2.19, 18.78], [-4.93, -2.7, 19.64], [-4.93, -4.57, 19.79], [-4.93, -1.89, 21.34], [-4.93, -0.01, 21.49], [-6.58, -4.87, 22.35], [-6.58, -2.69, 22.43], [-9.86, -16.1, 24.48], [-6.58, -2.17, 24.54], [-4.92, -2.68, 25.4], [-4.92, -4.56, 25.55], [-4.9, -1.88, 27.09], [-4.9, 0.0, 27.3], [-6.57, -4.93, 28.04], [-6.58, -2.58, 28.25], [-3.29, -5.57, 7.42], [-3.29, -7.6, 7.26], [-8.22, -8.08, 8.04], [-8.22, -9.95, 8.28], [-1.65, -7.26, 9.81], [-1.64, -5.39, 10.02], [-3.29, -10.23, 10.84], [-3.29, -8.04, 10.9], [-3.29, -5.37, 12.93], [-3.29, -7.55, 13.01], [-8.22, -8.06, 13.88], [-8.22, -9.94, 14.03], [-1.64, -7.26, 15.57], [-1.64, -5.38, 15.73], [-3.29, -10.24, 16.59], [-3.29, -8.06, 16.67], [-3.29, -5.37, 18.7], [-3.29, -7.55, 18.78], [-8.22, -8.06, 19.64], [-8.22, -9.94, 19.79], [-1.64, -7.26, 21.34], [-1.64, -5.38, 21.49], [-3.29, -10.24, 22.35], [-3.29, -8.06, 22.43], [-3.29, -5.36, 24.45], [-3.29, -7.54, 24.49], [-1.67, -8.07, 25.34], [-8.21, -9.93, 25.57], [-1.75, -7.24, 27.03], [-1.7, -5.37, 27.25], [-3.29, -10.4, 28.13], [-3.29, -8.25, 28.15], [-3.29, -0.2, 7.42], [-3.29, -2.23, 7.26], [-1.64, -2.71, 8.04], [-1.65, -4.59, 8.28], [-1.65, -1.89, 9.81], [-1.64, -0.02, 10.02], [-3.29, -4.86, 10.84], [-3.29, -2.67, 10.9], [-3.29, -0.0, 12.93], [-3.29, -2.19, 13.01], [-1.64, -2.7, 13.88], [-1.64, -4.57, 14.03], [-1.64, -1.89, 15.57], [-1.64, -0.01, 15.73], [-3.29, -4.87, 16.59], [-3.29, -2.69, 16.67], [-3.29, -0.0, 18.7], [-3.29, -2.19, 18.78], [-1.64, -2.7, 19.64], [-1.64, -4.57, 19.79], [-1.64, -1.89, 21.34], [-1.64, -0.01, 21.49], [-3.29, -4.87, 22.35], [-3.29, -2.69, 22.43], [-3.29, -0.0, 24.46], [-3.29, -2.18, 24.52], [-1.65, -2.68, 25.4], [-1.65, -4.56, 25.55], [-1.68, -1.88, 27.09], [-1.67, 0.0, 27.3], [-3.28, -4.92, 28.21], [-3.29, -2.72, 28.22], [-6.58, -10.94, 7.42], [-6.58, -12.97, 7.26], [-4.93, -13.44, 8.04], [-4.93, -15.32, 8.28], [-4.93, -12.63, 9.81], [-4.93, -10.76, 10.02], [-6.58, -15.6, 10.84], [-6.58, -13.41, 10.9], [-6.58, -10.74, 12.93], [-6.58, -12.92, 13.01], [-4.93, -13.43, 13.88], [-4.93, -15.31, 14.03], [-4.93, -12.62, 15.57], [-4.93, -10.75, 15.73], [-6.58, -15.61, 16.59], [-6.58, -13.42, 16.67], [-6.58, -10.74, 18.7], [-6.58, -12.92, 18.78], [-4.93, -13.43, 19.64], [-4.93, -15.31, 19.79], [-4.93, -12.62, 21.34], [-4.93, -10.75, 21.49], [-6.58, -15.61, 22.35], [-6.58, -13.42, 22.43], [-6.58, -10.74, 24.47], [-6.58, -12.92, 24.51], [-4.95, -13.43, 25.39], [-4.94, -15.31, 25.58], [-4.99, -12.59, 27.06], [-4.94, -10.72, 27.31], [-6.57, -15.58, 28.26], [-6.58, -13.39, 28.2], [-3.29, -10.94, 7.42], [-3.29, -12.97, 7.26], [-8.22, -13.44, 8.04], [-8.22, -15.32, 8.28], [-8.22, -12.63, 9.81], [-8.22, -10.76, 10.02], [-3.29, -15.6, 10.84], [-3.29, -13.41, 10.9], [-3.29, -10.74, 12.93], [-3.29, -12.92, 13.01], [-8.22, -13.43, 13.88], [-8.22, -15.31, 14.03], [-8.22, -12.62, 15.57], [-8.22, -10.75, 15.73], [-3.29, -15.61, 16.59], [-3.29, -13.42, 16.67], [-3.29, -10.74, 18.7], [-3.29, -12.92, 18.78], [-8.22, -13.43, 19.64], [-8.22, -15.31, 19.79], [-8.22, -12.62, 21.34], [-8.22, -10.75, 21.49], [-3.29, -15.61, 22.35], [-3.29, -13.42, 22.43], [-3.29, -10.75, 24.49], [-3.29, -12.93, 24.54], [-8.2, -13.43, 25.39], [-8.21, -15.31, 25.58], [-8.16, -12.59, 27.06], [-8.2, -10.72, 27.31], [-3.29, -15.56, 28.09], [-3.29, -13.33, 28.14], [-3.27, -15.37, 40.42], [-6.55, -15.37, 40.58], [-6.55, -15.38, 37.29], [-3.27, -15.37, 37.26], [-3.27, -15.33, 34.16], [-6.56, -15.4, 34.07], [-6.56, -15.57, 30.66], [-3.27, -15.63, 30.27], [-3.27, -2.49, 40.42], [-6.55, -2.49, 40.58], [-6.55, -2.49, 37.29], [-3.27, -2.49, 37.26], [-3.26, -2.49, 34.17], [-6.56, -2.47, 34.25], [-6.54, -2.62, 31.3], [-3.26, -2.52, 31.06], [-3.27, -8.93, 40.42], [-6.55, -8.93, 40.58], [-6.55, -8.93, 37.29], [-3.27, -8.93, 37.26], [-3.26, -8.89, 34.1], [-6.55, -8.94, 34.0], [-6.54, -9.38, 30.65], [-3.25, -8.72, 30.97], [-6.55, -5.71, 40.42], [-3.27, -5.71, 40.58], [-3.26, -5.71, 37.29], [-6.56, -5.71, 37.26], [-6.56, -5.76, 34.19], [-3.27, -5.69, 34.04], [-3.28, -5.57, 30.55], [-6.56, -5.73, 30.06], [-6.55, -12.15, 40.42], [-3.27, -12.15, 40.58], [-3.26, -12.15, 37.29], [-6.56, -12.15, 37.26], [-6.55, -12.21, 34.1], [-3.27, -12.16, 34.07], [-3.25, -11.9, 30.91], [-6.54, -12.42, 30.92]], "largest_force_eV_per_A": 0.035}, "notes_on_the_results": {"warnings": ["NdSb has few states at its Fermi level, which its faces, strain or doping can therefore move, and it's calculated without spin–orbit coupling."]}, "run_times": ["structure search with the learned potential PET-MAD and D3 (232 atoms): 496 s on 16 vCPUs (AMD EPYC).", "r²SCAN+rVV10 potentials and edges of a bulk crystal in our DFT code (8 atoms): 5 s on 16 vCPUs (AMD EPYC).", "HSE06 band edges of a bulk crystal in our DFT code (8 atoms): 9 s on 16 vCPUs (AMD EPYC).", "r²SCAN+rVV10 relaxation of a slab in our DFT code, 3 runs (40 to 232 atoms): 132 to 3,116 s each on 16 vCPUs (Intel Xeon).", "r²SCAN+rVV10 single point of a slab in our DFT code, 2 runs (192 to 232 atoms): 308 to 575 s each on 60 vCPUs (Intel Xeon).", "r²SCAN+rVV10 single point of a slab in our DFT code (40 atoms): 92 s on 16 vCPUs (Intel Xeon)."]}